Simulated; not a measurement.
{"series": "Diffusion of Au along grain boundaries of Ni (fcc)", "what_changes": "the boundary", "about": "These values are gathered from the members' own records, and the series may have further members that aren't given here. A pair of members is compared in the methods that have both. The methods disagree on it if two put it in opposite orders, each by more than any stated margin, and it's otherwise too close to tell if one is within that margin. Signs are counted likewise. A percentage is null where the mean size is within the margin. Agreement between methods doesn't show that they're right.", "quantities": [{"quantity": "activation energy in the easiest direction, in eV", "methods_and_checks": ["Each activation energy counts from the lowest state in its own cell, so a boundary that binds the mover can have a higher one than the crystal and still carry more. H, B, C, N and O were made to travel only as interstitials. This sort missed its lab check, of activation energies in metals. Differences between guests in one metal were off by 0.41 eV, or 148% of their measured size. Differences between metals' self-diffusion were off by 0.50 eV, or 54% of their measured size. Most guests' measurements are of the triple product, which includes segregation, and were compared with the route's top over the guest in the perfect crystal. The median of three of our higher-energy boundaries stood for a polycrystal. Each was taken in its easiest direction, though a real polycrystal needs the harder ones too."], "members": [{"member": "Σ9 (221)[1-10] symmetric tilt boundary"}, {"member": "Σ5 (310)[001] symmetric tilt boundary"}, {"member": "Σ5 (210)[001] symmetric tilt boundary"}]}, {"quantity": "segregation energy of the lowest state, in eV (negative where it's bound)", "methods_and_checks": ["Each activation energy counts from the lowest state in its own cell, so a boundary that binds the mover can have a higher one than the crystal and still carry more. H, B, C, N and O were made to travel only as interstitials. This sort missed its lab check, of activation energies in metals. Differences between guests in one metal were off by 0.41 eV, or 148% of their measured size. Differences between metals' self-diffusion were off by 0.50 eV, or 54% of their measured size. Most guests' measurements are of the triple product, which includes segregation, and were compared with the route's top over the guest in the perfect crystal. The median of three of our higher-energy boundaries stood for a polycrystal. Each was taken in its easiest direction, though a real polycrystal needs the harder ones too."], "members": [{"member": "Σ9 (221)[1-10] symmetric tilt boundary"}, {"member": "Σ5 (310)[001] symmetric tilt boundary"}, {"member": "Σ5 (210)[001] symmetric tilt boundary"}]}, {"quantity": "activation energy in the easiest direction less the perfect crystal's, in eV", "methods_and_checks": ["Each activation energy counts from the lowest state in its own cell, so a boundary that binds the mover can have a higher one than the crystal and still carry more. H, B, C, N and O were made to travel only as interstitials. This sort missed its lab check, of activation energies in metals. Differences between guests in one metal were off by 0.41 eV, or 148% of their measured size. Differences between metals' self-diffusion were off by 0.50 eV, or 54% of their measured size. Most guests' measurements are of the triple product, which includes segregation, and were compared with the route's top over the guest in the perfect crystal. The median of three of our higher-energy boundaries stood for a polycrystal. Each was taken in its easiest direction, though a real polycrystal needs the harder ones too."], "members": [{"member": "Σ9 (221)[1-10] symmetric tilt boundary"}, {"member": "Σ5 (310)[001] symmetric tilt boundary"}, {"member": "Σ5 (210)[001] symmetric tilt boundary"}]}, {"quantity": "activation energy of that mover's dilute flux in the easiest direction less the perfect crystal's, in eV (with the segregation energy counted)", "methods_and_checks": ["Each activation energy counts from the lowest state in its own cell, so a boundary that binds the mover can have a higher one than the crystal and still carry more. H, B, C, N and O were made to travel only as interstitials. This sort missed its lab check, of activation energies in metals. Differences between guests in one metal were off by 0.41 eV, or 148% of their measured size. Differences between metals' self-diffusion were off by 0.50 eV, or 54% of their measured size. Most guests' measurements are of the triple product, which includes segregation, and were compared with the route's top over the guest in the perfect crystal. The median of three of our higher-energy boundaries stood for a polycrystal. Each was taken in its easiest direction, though a real polycrystal needs the harder ones too."], "members": [{"member": "Σ9 (221)[1-10] symmetric tilt boundary"}, {"member": "Σ5 (310)[001] symmetric tilt boundary"}, {"member": "Σ5 (210)[001] symmetric tilt boundary"}]}]}